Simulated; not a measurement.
{"material": "I4/mcm Mo₅Si₃(110) on P-3m1 HfSe₂(0001)", "family": "metals on semiconductors and insulators", "design": {"substrate": "HfSe2", "film": "Mo5Si3", "fit": 1}, "method": "One abrupt interface between two stoichiometric slabs in vacuum, at 0 K, with the film strained to the substrate. Indices are on the axes of each space group's standard setting. Each crystal was relaxed beforehand in r²SCAN+rVV10 in VASP. The learned potential PET-MAD ranked its faces and endings, and with D3 chose the arrangement, and but for magnetic metals and some other magnets set the film's thinning and inner displacements and each slab's far face, which DFT holds as they are. r²SCAN+rVV10 in our DFT code (PAW, 480 eV, dipole correction) relaxed up to 6 Å on each side of the interface, and the same atoms of each slab alone, for up to three pairs of endings. The values are those of the pair with the highest work of separation less the cost of its two cuts, which is the potential's less what the bare slabs gain in DFT. Band edges are those of the unstrained bulk crystals in HSE06, plus any spin–orbit shift from r²SCAN in VASP, lined up by the atoms' potentials in each slab's middle, and followed to the interface along any field there.", "check_against_measurements": {"summary": "The barriers were compared with published measurements on 249 pairs, whatever face was measured and with a pair's two barriers related by its measured gap, and were 0.45 eV off for electrons and 0.53 for holes (root mean square), with the largest misses on wide gaps. Their differences between two substrates under one metal beat predicting none, though for electrons only narrowly without the gaps of over 5 eV, but those between two metals on one substrate didn't: they were 0.44 eV off against 0.38, though 70% of those measured at 0.2 eV or more had the right sign. The works were compared with those of 62 pairs, mostly from liquid drops on ceramics or glass and then raised by 28% (the median by which the solid metals' calculated surface energies exceed their liquids' measured surface tensions), and were 0.76 J/m² too high on average, most of all on nitrides, SiC and diamond, and their differences were worse than predicting none (1.04 against 0.54 J/m²). The dipole is unchecked. Where two metals' barriers were calculated to differ by 0.65 eV or more, the measured difference was typically a third of that, so a ranking of metals is the calculation's, and may not hold in real contacts. The 25 electron barriers that were calculated at 0.6 eV or less, with 1.5 eV or more for holes, were 0.5 eV too low on average. About a fifth of the library was added after this comparison: most of its magnets, ordered alloys and semimetals, every crystal of over 24 atoms, and those with Pr, Nd or a noble gas. Eleven electron barriers with those metals, seven of them Cr's, were then 0.77 eV off, or 0.43 without Cr on BN, which was 2.2 eV too low. Three more were stopped unfinished.", "properties": {"electron barrier": {"bar": "missed, with an error in a change of substrate of 0.63 eV, against a bar of 0.40 and 1.31 for predicting no change", "least_change_taken_as_resolved": "0.65 eV"}, "hole barrier": {"bar": "missed, with an error in a change of substrate of 0.80 eV, against a bar of 0.40 and 1.71 for predicting no change", "least_change_taken_as_resolved": "0.8 eV"}}, "failed": {"a barrier's change between two metals on one substrate": "an error of 0.44 eV, against a bar of 0.40 and 0.38 for predicting no change", "work of separation": "an error in a change of 1.04 J/m², against a bar of 0.45 and 0.54 for predicting no change"}}, "known_limit": "Against measurements of liquid metals on crystals with a gap, this method's works of separation did worse than predicting no change. They are those of ideal, clean faces, and can be many times the measured ones, above all on diamond, SiC and nitrides.", "warnings": ["Nothing tests how far the two crystals would react in time, or whether this interface could be grown. Other faces, endings or oxygen contents can give very different values."], "caution": "Some of these results are doubtful; see the notes after them.", "substrate": {"formula": "HfSe2", "space_group": "P-3m1", "lattice_lengths_A": [3.755, 3.755, 6.19], "face": "(0001)", "cells_in_the_ending": 1, "outer_planes_before_relaxing": "Se, Hf at 1.6 Å", "on_the_relaxed_bare_face": "each element's outermost atom lies at a depth of 0.0 Å for Se and 1.6 Å for Hf", "hse06_gap_eV": 1.0, "r2scan_rvv10_gap_without_spin_orbit_coupling_eV": 0.78, "spin_orbit_coupling_included": true, "bare_ionisation_energy_eV": 5.87, "bare_electron_affinity_eV": 4.87}, "film": {"formula": "Mo5Si3", "space_group": "I4/mcm", "lattice_lengths_A": [9.634, 9.634, 4.892], "face": "(110)", "cells_in_the_ending": 1, "outer_planes_before_relaxing": "Mo₂Si, Mo₂ at 1.0 Å, Mo₂Si₂ at 2.4 Å", "on_the_relaxed_bare_face": "each element's outermost atom lies at a depth of 0.0 Å for Si and 0.2 Å for Mo", "note": "The lattice lengths are the unstrained crystal's, and the bare levels the strained film's.", "bare_work_function_eV": 4.6}, "fit": "3 cells of Mo₅Si₃(110) on 8 of HfSe₂(0001), with [1-1-3] along [5-4-10], in 97.7 Å² and 192 atoms; the film is strained by +2.3% and −4.5% in the plane and +1.4% along its normal", "values": {"electron_barrier_eV": 0.18, "hole_barrier_eV": 0.82, "work_of_separation_J_per_m2": 0.9, "shortest_distance_across_A": 2.59, "interface_dipole_eV": -0.45}, "standard_errors": {"electron_barrier_eV": 0.2, "hole_barrier_eV": 0.2, "interface_dipole_eV": 0.2}, "definitions": {"electron_barrier_eV": "The substrate's conduction edge less the Fermi level.", "hole_barrier_eV": "The Fermi level less the substrate's valence edge.", "work_of_separation_J_per_m2": "The energy to part the interface into two relaxed slabs, with the film still strained.", "shortest_distance_across_A": "The shortest distance between an atom of the substrate and one of the film.", "interface_dipole_eV": "How far joining raises the film's levels against the substrate's, from where a common vacuum level puts them.", "standard_errors": "Rough allowances for tied endings, a field in a slab, charge in r²SCAN's bands or a semimetal's gap on the k-mesh. They aren't statistical, and leave out the method's own error."}, "search": ["the learned potential PET-MAD, with D3's dispersion, relaxed 30 placings of 3 pairs of endings, and has a work of separation of 1.10 J/m² for this one", "HfSe₂ ends, before relaxing and in one cell of its face, in Se, Hf at 1.6 Å", "Mo₅Si₃ ends, before relaxing and in one cell of its face, in Mo₂Si, Mo₂ at 1.0 Å, Mo₂Si₂ at 2.4 Å"], "other_endings": ["in the same DFT with Mo₅Si₃ ending in Si, Mo₂Si at 1.0 Å, Mo₂ at 2.0 Å (the cut goes through a plane of Si₂, and leaves it partly filled, with Si), which ranks 0.49 J/m² behind: electron barrier 0.17 eV, hole barrier 0.83 eV, dipole −0.13 eV and work of separation 0.51 J/m², with a bare work function of 4.91 eV for Mo₅Si₃ and Si–Se nearest across (its joined cell's furthest atom, of Hf, moved 0.54 Å; less sure, for charge in r²SCAN's own bands)", "in the same DFT with Mo₅Si₃ ending in Si₂, Mo₂Si at 1.0 Å, Mo₂ at 2.0 Å, which ranks 0.51 J/m² behind: electron barrier 0.22 eV, hole barrier 0.78 eV, dipole −0.25 eV and work of separation 0.38 J/m², with a bare work function of 4.84 eV for Mo₅Si₃ and Si–Se nearest across (its joined cell's furthest atom, of Hf, moved 0.15 Å; less sure, for charge in r²SCAN's own bands)"], "bonding": "shortest distance across 2.59 Å (Mo–Se, the film's atom first); contacts within 1.17 times their covalent radii and 0.7 Å of both atoms' shortest: Mo–Se 7.2 per nm² at 2.59–3.03 Å", "structure": {"cell_A": [[-1.877, 9.755, 0.0], [-9.387, -3.252, 0.0], [0.0, 0.0, 50.4]], "symbols": "Se Hf Se Se Hf Se Se Hf Se Se Hf Se Se Hf Se Se Hf Se Se Hf Se Se Hf Se Se Hf Se Se Hf Se Se Hf Se Se Hf Se Se Hf Se Se Hf Se Se Hf Se Se Hf Se Se Hf Se Se Hf Se Se Hf Se Se Hf Se Se Hf Se Se Hf Se Se Hf Se Se Hf Se Se Hf Se Se Hf Se Se Hf Se Se Hf Se Se Hf Se Se Hf Se Se Hf Se Se Hf Se Si Si Mo Mo Si Mo Mo Mo Mo Si Si Mo Mo Si Mo Mo Si Si Mo Mo Si Mo Mo Mo Mo Si Si Mo Mo Si Mo Mo Si Si Mo Mo Si Mo Mo Mo Mo Si Si Mo Mo Si Mo Mo Si Si Mo Mo Si Mo Mo Mo Mo Si Si Mo Mo Si Mo Mo Si Si Mo Mo Si Mo Mo Mo Mo Si Si Mo Mo Si Mo Mo Si Si Mo Mo Si Mo Mo Mo Mo Si Si Mo Mo Si Mo Mo", "substrate_atoms": 96, "positions_from_the_learned_potential_A": [[-5.63, 1.08, 6.79], [-7.51, -0.01, 8.35], [-7.51, 2.17, 9.9], [-5.63, 1.08, 13.01], [-7.51, -0.0, 14.56], [-7.51, 2.17, 16.12], [-5.63, 1.08, 19.2], [-7.51, -0.0, 20.75], [-7.51, 2.17, 22.31], [-5.67, 1.16, 25.35], [-7.49, 0.01, 26.85], [-7.53, 2.23, 28.5], [-7.51, 4.33, 6.79], [-9.39, 3.25, 8.35], [-9.39, 5.42, 9.9], [-7.51, 4.34, 13.01], [-9.39, 3.25, 14.56], [-9.39, 5.42, 16.12], [-7.51, 4.34, 19.2], [-9.39, 3.25, 20.75], [-9.39, 5.42, 22.31], [-7.49, 4.37, 25.36], [-9.37, 3.33, 26.89], [-9.33, 5.5, 28.5], [-1.88, 1.08, 6.79], [-3.76, -0.01, 8.35], [-3.76, 2.17, 9.9], [-1.88, 1.08, 13.01], [-3.75, -0.0, 14.56], [-3.75, 2.17, 16.12], [-1.88, 1.08, 19.2], [-3.75, -0.0, 20.75], [-3.75, 2.17, 22.31], [-1.89, 1.08, 25.36], [-3.8, -0.02, 26.82], [-3.78, 2.11, 28.5], [-3.76, 4.33, 6.79], [-5.64, 3.25, 8.35], [-5.63, 5.42, 9.9], [-3.75, 4.34, 13.01], [-5.63, 3.25, 14.56], [-5.63, 5.42, 16.12], [-3.75, 4.34, 19.2], [-5.63, 3.25, 20.75], [-5.63, 5.42, 22.31], [-3.76, 4.37, 25.39], [-5.63, 3.33, 26.91], [-5.68, 5.53, 28.54], [-5.63, 7.59, 6.79], [-7.51, 6.5, 8.35], [-5.63, -1.08, 9.9], [-5.63, 7.59, 13.01], [-7.51, 6.5, 14.56], [-5.63, -1.08, 16.12], [-5.63, 7.59, 19.2], [-7.51, 6.5, 20.75], [-5.63, -1.08, 22.31], [-5.6, 7.59, 25.28], [-7.5, 6.59, 26.82], [-5.65, -1.05, 28.42], [-7.51, -2.17, 6.79], [-1.88, 9.75, 8.35], [-9.39, -1.08, 9.9], [-7.51, -2.17, 13.01], [0.0, 0.0, 14.56], [-9.39, -1.08, 16.12], [-7.51, -2.17, 19.2], [0.0, 0.0, 20.75], [-9.39, -1.08, 22.31], [-7.57, -2.14, 25.35], [-0.05, -0.01, 26.91], [-9.43, -1.07, 28.5], [-9.39, 1.08, 6.79], [-1.88, 3.25, 8.35], [-1.88, 5.42, 9.9], [-9.39, 1.08, 13.01], [-1.88, 3.25, 14.56], [-1.88, 5.42, 16.12], [-9.39, 1.08, 19.2], [-1.88, 3.25, 20.75], [-1.88, 5.42, 22.31], [-9.41, 1.12, 25.41], [-1.92, 3.22, 26.89], [-1.83, 5.41, 28.47], [-1.88, 7.59, 6.79], [-3.76, 6.5, 8.35], [-3.76, 8.67, 9.9], [-1.88, 7.59, 13.01], [-3.75, 6.5, 14.56], [-3.75, 8.67, 16.12], [-1.88, 7.59, 19.2], [-3.75, 6.5, 20.75], [-3.75, 8.67, 22.31], [-1.9, 7.61, 25.39], [-3.81, 6.55, 26.94], [-3.86, 8.69, 28.54], [-2.27, 1.34, 43.61], [-1.03, 3.51, 43.6], [-8.09, 0.37, 42.52], [-5.85, -0.93, 42.52], [-8.23, -2.45, 42.57], [-8.13, 6.17, 41.56], [-0.81, 1.94, 41.56], [-7.6, -1.37, 40.14], [-6.34, 0.82, 40.14], [-8.88, 0.82, 40.15], [-5.07, -1.37, 40.15], [-0.83, 1.96, 38.75], [-8.11, 6.16, 38.75], [-8.22, -2.44, 37.87], [-5.86, -0.92, 37.75], [-8.09, 0.37, 37.75], [-1.03, 3.52, 36.71], [-2.28, 1.35, 36.71], [-9.34, -1.79, 35.69], [-8.98, 6.66, 35.68], [-6.97, -0.29, 35.6], [-4.97, -1.43, 34.64], [-8.96, 0.88, 34.66], [-6.36, 0.8, 33.32], [-7.59, -1.34, 33.32], [-0.73, 1.86, 33.31], [-8.19, 6.25, 33.27], [-8.97, 0.88, 31.95], [-4.98, -1.42, 31.88], [-6.98, -0.27, 31.0], [-9.06, 6.59, 30.97], [-9.28, -1.79, 31.01], [-9.16, 2.43, 43.61], [-7.91, 4.6, 43.6], [-5.59, 4.7, 42.52], [-3.34, 3.4, 42.52], [-5.72, 1.89, 42.57], [-3.75, 0.75, 41.56], [-7.7, 3.03, 41.56], [-5.1, 2.96, 40.14], [-3.84, 5.15, 40.14], [-6.38, 5.15, 40.15], [-2.57, 2.96, 40.15], [-7.72, 3.04, 38.75], [-3.73, 0.74, 38.75], [-5.72, 1.89, 37.87], [-3.36, 3.41, 37.75], [-5.59, 4.71, 37.75], [-7.91, 4.6, 36.71], [-9.16, 2.44, 36.71], [-6.84, 2.54, 35.69], [-4.6, 1.24, 35.68], [-4.47, 4.06, 35.6], [-2.47, 2.92, 34.65], [-6.47, 5.21, 34.65], [-3.86, 5.14, 33.32], [-5.07, 2.98, 33.33], [-7.58, 3.01, 33.31], [-3.84, 0.77, 33.28], [-6.47, 5.21, 31.87], [-2.45, 2.92, 31.94], [-4.45, 4.06, 31.02], [-4.58, 1.33, 30.98], [-6.82, 2.47, 31.01], [-6.66, 6.76, 43.61], [-3.53, -0.82, 43.6], [-3.09, 9.04, 42.52], [-10.23, 4.49, 42.52], [-3.22, 6.22, 42.57], [-1.24, 5.09, 41.56], [-5.19, 7.36, 41.56], [-2.6, 7.3, 40.14], [-10.72, 6.23, 40.14], [-1.99, -0.27, 40.15], [-9.45, 4.05, 40.15], [-5.21, 7.38, 38.75], [-1.22, 5.08, 38.75], [-3.22, 6.23, 37.87], [-10.24, 4.5, 37.75], [-3.08, 9.04, 37.75], [-3.53, -0.82, 36.71], [-6.66, 6.77, 36.71], [-4.34, 6.88, 35.67], [-2.1, 5.58, 35.69], [-1.97, 8.39, 35.6], [-9.36, 3.99, 34.65], [-2.08, -0.21, 34.65], [-10.72, 6.2, 33.33], [-2.6, 7.33, 33.32], [-5.11, 7.32, 33.23], [-1.34, 5.14, 33.31], [-2.08, -0.21, 31.88], [-9.36, 3.97, 31.94], [-1.96, 8.38, 31.01], [-2.18, 5.63, 31.02], [-4.34, 6.87, 30.88]], "relaxed_positions_A": [[-5.63, 1.08, 6.79], [-7.51, -0.01, 8.35], [-7.51, 2.17, 9.9], [-5.63, 1.08, 13.01], [-7.51, 0.0, 14.56], [-7.51, 2.17, 16.12], [-5.63, 1.08, 19.2], [-7.51, 0.0, 20.75], [-7.51, 2.17, 22.31], [-5.67, 1.17, 25.34], [-7.49, 0.01, 26.87], [-7.53, 2.21, 28.51], [-7.51, 4.33, 6.79], [-9.39, 3.25, 8.35], [-9.39, 5.42, 9.9], [-7.51, 4.34, 13.01], [-9.39, 3.25, 14.56], [-9.39, 5.42, 16.12], [-7.51, 4.34, 19.2], [-9.39, 3.25, 20.75], [-9.39, 5.42, 22.31], [-7.5, 4.35, 25.35], [-9.38, 3.32, 26.9], [-9.31, 5.5, 28.5], [-1.88, 1.08, 6.79], [-3.76, -0.01, 8.35], [-3.76, 2.17, 9.9], [-1.88, 1.08, 13.01], [-3.75, 0.0, 14.56], [-3.75, 2.17, 16.12], [-1.88, 1.08, 19.2], [-3.75, 0.0, 20.75], [-3.75, 2.17, 22.31], [-1.87, 1.1, 25.35], [-3.8, -0.01, 26.8], [-3.77, 2.09, 28.51], [-3.76, 4.33, 6.79], [-5.64, 3.25, 8.35], [-5.63, 5.42, 9.9], [-3.75, 4.34, 13.01], [-5.63, 3.25, 14.56], [-5.63, 5.42, 16.12], [-3.75, 4.34, 19.2], [-5.63, 3.25, 20.75], [-5.63, 5.42, 22.31], [-3.76, 4.37, 25.42], [-5.64, 3.32, 26.95], [-5.71, 5.53, 28.55], [-5.63, 7.59, 6.79], [-7.51, 6.5, 8.35], [-5.63, -1.08, 9.9], [-5.63, 7.59, 13.01], [-7.51, 6.5, 14.56], [-5.63, -1.08, 16.12], [-5.63, 7.59, 19.2], [-7.51, 6.5, 20.75], [-5.63, -1.08, 22.31], [-5.59, 7.58, 25.29], [-7.51, 6.57, 26.8], [-5.64, -1.06, 28.41], [-7.51, -2.17, 6.79], [-1.88, 9.75, 8.35], [-9.39, -1.08, 9.9], [-7.51, -2.17, 13.01], [0.0, 0.0, 14.56], [-9.39, -1.08, 16.12], [-7.51, -2.17, 19.2], [0.0, 0.0, 20.75], [-9.39, -1.08, 22.31], [-7.58, -2.15, 25.34], [-0.04, -0.0, 26.95], [-9.42, -1.06, 28.51], [-9.39, 1.08, 6.79], [-1.88, 3.25, 8.35], [-1.88, 5.42, 9.9], [-9.39, 1.08, 13.01], [-1.88, 3.25, 14.56], [-1.88, 5.42, 16.12], [-9.39, 1.08, 19.2], [-1.88, 3.25, 20.75], [-1.88, 5.42, 22.31], [-9.41, 1.12, 25.41], [-1.92, 3.24, 26.9], [-1.82, 5.4, 28.5], [-1.88, 7.59, 6.79], [-3.76, 6.5, 8.35], [-3.76, 8.67, 9.9], [-1.88, 7.59, 13.01], [-3.75, 6.5, 14.56], [-3.75, 8.67, 16.12], [-1.88, 7.59, 19.2], [-3.75, 6.5, 20.75], [-3.75, 8.67, 22.31], [-1.9, 7.6, 25.42], [-3.8, 6.55, 27.0], [-3.87, 8.7, 28.55], [-2.28, 1.34, 43.63], [-1.03, 3.51, 43.63], [-8.1, 0.37, 42.55], [-5.85, -0.93, 42.55], [-8.23, -2.45, 42.59], [-8.13, 6.17, 41.59], [-0.81, 1.94, 41.58], [-7.6, -1.37, 40.17], [-6.35, 0.82, 40.16], [-8.88, 0.82, 40.17], [-5.07, -1.37, 40.17], [-0.84, 1.96, 38.77], [-8.11, 6.16, 38.77], [-8.23, -2.44, 37.89], [-5.86, -0.92, 37.77], [-8.09, 0.37, 37.77], [-1.03, 3.52, 36.74], [-2.28, 1.35, 36.73], [-9.34, -1.8, 35.73], [-8.98, 6.66, 35.71], [-6.97, -0.28, 35.6], [-4.97, -1.43, 34.66], [-8.98, 0.88, 34.66], [-6.36, 0.78, 33.33], [-7.58, -1.33, 33.33], [-0.73, 1.84, 33.32], [-8.18, 6.25, 33.3], [-8.96, 0.87, 31.95], [-4.97, -1.43, 31.84], [-6.97, -0.28, 30.97], [-9.06, 6.62, 31.02], [-9.26, -1.78, 31.03], [-9.16, 2.43, 43.63], [-7.91, 4.6, 43.63], [-5.59, 4.7, 42.55], [-3.35, 3.41, 42.55], [-5.73, 1.89, 42.59], [-3.75, 0.75, 41.59], [-7.7, 3.03, 41.58], [-5.1, 2.96, 40.17], [-3.84, 5.15, 40.16], [-6.38, 5.15, 40.17], [-2.57, 2.97, 40.17], [-7.72, 3.04, 38.77], [-3.73, 0.74, 38.77], [-5.72, 1.89, 37.89], [-3.36, 3.41, 37.77], [-5.59, 4.71, 37.77], [-7.91, 4.6, 36.74], [-9.16, 2.44, 36.73], [-6.84, 2.53, 35.73], [-4.6, 1.25, 35.71], [-4.47, 4.06, 35.6], [-2.46, 2.91, 34.65], [-6.47, 5.21, 34.67], [-3.87, 5.13, 33.32], [-5.06, 2.98, 33.33], [-7.56, 3.01, 33.32], [-3.84, 0.76, 33.3], [-6.46, 5.22, 31.87], [-2.44, 2.92, 31.93], [-4.45, 4.05, 31.0], [-4.6, 1.34, 31.02], [-6.82, 2.46, 31.03], [-6.66, 6.76, 43.63], [-3.53, -0.82, 43.63], [-3.09, 9.04, 42.55], [-10.23, 4.49, 42.55], [-3.22, 6.23, 42.59], [-1.25, 5.09, 41.59], [-5.2, 7.36, 41.58], [-2.6, 7.3, 40.17], [-10.73, 6.24, 40.16], [-2.0, -0.27, 40.17], [-9.45, 4.05, 40.17], [-5.22, 7.38, 38.77], [-1.22, 5.08, 38.77], [-3.22, 6.23, 37.89], [-10.24, 4.5, 37.77], [-3.08, 9.04, 37.77], [-3.53, -0.82, 36.74], [-6.66, 6.77, 36.73], [-4.35, 6.88, 35.71], [-2.11, 5.59, 35.72], [-1.97, 8.39, 35.6], [-9.35, 3.98, 34.65], [-2.09, -0.2, 34.67], [-10.71, 6.19, 33.33], [-2.59, 7.34, 33.32], [-5.11, 7.32, 33.25], [-1.34, 5.15, 33.31], [-2.09, -0.21, 31.88], [-9.35, 3.96, 31.93], [-1.95, 8.38, 31.0], [-2.22, 5.65, 31.04], [-4.36, 6.89, 30.89]], "largest_force_eV_per_A": 0.048}, "notes_on_the_results": {"warnings": ["The Fermi level has reached r²SCAN's own conduction band, whose carriers hold it back, so the barriers are less sure. The edges are read just behind the relaxed atoms."]}, "run_times": ["structure search with the learned potential PET-MAD and D3 (192 atoms): 264 s on 16 vCPUs (AMD EPYC).", "r²SCAN+rVV10 potentials and edges of a bulk crystal in our DFT code (3 atoms): 3 s on 16 vCPUs (AMD EPYC).", "HSE06 band edges of a bulk crystal in our DFT code (3 atoms): 6 s on 16 vCPUs (AMD EPYC).", "r²SCAN+rVV10 relaxation of a slab in our DFT code, 7 runs (96 to 192 atoms): 86 to 1,116 s each on 16 vCPUs (Intel Xeon).", "r²SCAN+rVV10 single point of a slab in our DFT code, 3 runs (192 atoms): 621 to 1,098 s each on 60 vCPUs (Intel Xeon).", "r²SCAN+rVV10 single point of a slab in our DFT code, 4 runs (96 atoms): 138 to 320 s each on 16 vCPUs (AMD EPYC, Intel Xeon)."]}